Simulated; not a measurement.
{"material": "I4/mcm Pt₃Ge(112) on P2₁/c La₂Si₂O₇(011)", "family": "metals on semiconductors and insulators", "design": {"substrate": "La2Si2O7", "film": "Pt3Ge", "fit": 1}, "method": "One abrupt interface between two stoichiometric slabs in vacuum, at 0 K, with the film strained to the substrate. Indices are on the axes of each space group's standard setting. Each crystal was relaxed beforehand in r²SCAN+rVV10 in VASP. The learned potential PET-MAD ranked its faces and endings, and with D3 chose the arrangement, and but for magnetic metals and some other magnets set the film's thinning and inner displacements and each slab's far face, which DFT holds as they are. r²SCAN+rVV10 in our DFT code (PAW, 480 eV, dipole correction) relaxed up to 6 Å on each side of the interface, and the same atoms of each slab alone, for up to three pairs of endings. The values are those of the pair with the highest work of separation less the cost of its two cuts, which is the potential's less what the bare slabs gain in DFT. Band edges are those of the unstrained bulk crystals in HSE06, plus any spin–orbit shift from r²SCAN in VASP, lined up by the atoms' potentials in each slab's middle, and followed to the interface along any field there.", "check_against_measurements": {"summary": "The barriers were compared with published measurements on 249 pairs, whatever face was measured and with a pair's two barriers related by its measured gap, and were 0.45 eV off for electrons and 0.53 for holes (root mean square), with the largest misses on wide gaps. Their differences between two substrates under one metal beat predicting none, though for electrons only narrowly without the gaps of over 5 eV, but those between two metals on one substrate didn't: they were 0.44 eV off against 0.38, though 70% of those measured at 0.2 eV or more had the right sign. The works were compared with those of 62 pairs, mostly from liquid drops on ceramics or glass and then raised by 28% (the median by which the solid metals' calculated surface energies exceed their liquids' measured surface tensions), and were 0.76 J/m² too high on average, most of all on nitrides, SiC and diamond, and their differences were worse than predicting none (1.04 against 0.54 J/m²). The dipole is unchecked. Where two metals' barriers were calculated to differ by 0.65 eV or more, the measured difference was typically a third of that, so a ranking of metals is the calculation's, and may not hold in real contacts. The 25 electron barriers that were calculated at 0.6 eV or less, with 1.5 eV or more for holes, were 0.5 eV too low on average. About a fifth of the library was added after this comparison: most of its magnets, ordered alloys and semimetals, every crystal of over 24 atoms, and those with Pr, Nd or a noble gas. Eleven electron barriers with those metals, seven of them Cr's, were then 0.77 eV off, or 0.43 without Cr on BN, which was 2.2 eV too low. Three more were stopped unfinished.", "properties": {"electron barrier": {"bar": "missed, with an error in a change of substrate of 0.63 eV, against a bar of 0.40 and 1.31 for predicting no change", "least_change_taken_as_resolved": "0.65 eV"}, "hole barrier": {"bar": "missed, with an error in a change of substrate of 0.80 eV, against a bar of 0.40 and 1.71 for predicting no change", "least_change_taken_as_resolved": "0.8 eV"}}, "failed": {"a barrier's change between two metals on one substrate": "an error of 0.44 eV, against a bar of 0.40 and 0.38 for predicting no change", "work of separation": "an error in a change of 1.04 J/m², against a bar of 0.45 and 0.54 for predicting no change"}}, "known_limit": "Against measurements of liquid metals on crystals with a gap, this method's works of separation did worse than predicting no change. They are those of ideal, clean faces, and can be many times the measured ones, above all on diamond, SiC and nitrides.", "warnings": ["Only those faces of La₂Si₂O₇ that have small cells were tried, so it may have one of lower energy.", "Nothing tests how far the two crystals would react in time, or whether this interface could be grown. Other faces, endings or oxygen contents can give very different values."], "caution": "Some of these results are doubtful; see the notes after them.", "substrate": {"formula": "La2Si2O7", "space_group": "P2_1/c", "lattice_lengths_A": [5.424, 8.746, 14.177], "face": "(011)", "cells_in_the_ending": 1, "outer_planes_before_relaxing": "La, La at 0.4 Å, O₂ at 0.9 Å, O₃ at 1.4 Å (the cut goes through a plane of La₂O, and leaves it partly filled, with La)", "on_the_relaxed_bare_face": "each element's outermost atom lies at a depth of 0.0 Å for La, 0.2 Å for O and 1.2 Å for Si", "hse06_gap_eV": 6.95, "r2scan_rvv10_gap_without_spin_orbit_coupling_eV": 5.57, "spin_orbit_coupling_included": true, "bare_ionisation_energy_eV": 5.21, "bare_electron_affinity_eV": -1.74}, "film": {"formula": "Pt3Ge", "space_group": "I4/mcm", "lattice_lengths_A": [5.519, 5.519, 7.98], "face": "(112)", "cells_in_the_ending": 1, "outer_planes_before_relaxing": "Pt₂, Pt at 1.1 Å, Ge₂ at 1.4 Å, Pt at 1.7 Å (the cut goes through a plane of Pt₄, and leaves it partly filled, with Pt₂)", "on_the_relaxed_bare_face": "each element's outermost atom lies at a depth of 0.0 Å for Pt and 0.7 Å for Ge", "note": "The lattice lengths are the unstrained crystal's, and the bare levels the strained film's.", "bare_work_function_eV": 5.03}, "fit": "2 cells of Pt₃Ge(112) on 1 of La₂Si₂O₇(011), with [11-1] along [100], in 85.6 Å² and 212 atoms; the film is strained by +1.1% and −2.8% in the plane and +2.2% along its normal", "values": {"electron_barrier_eV": 3.75, "hole_barrier_eV": 3.2, "work_of_separation_J_per_m2": 1.32, "shortest_distance_across_A": 1.96, "interface_dipole_eV": 3.02}, "standard_errors": {}, "definitions": {"electron_barrier_eV": "The substrate's conduction edge less the Fermi level.", "hole_barrier_eV": "The Fermi level less the substrate's valence edge.", "work_of_separation_J_per_m2": "The energy to part the interface into two relaxed slabs, with the film still strained.", "shortest_distance_across_A": "The shortest distance between an atom of the substrate and one of the film.", "interface_dipole_eV": "How far joining raises the film's levels against the substrate's, from where a common vacuum level puts them."}, "search": ["the learned potential PET-MAD, with D3's dispersion, relaxed 48 placings of 3 pairs of endings, and has a work of separation of 1.39 J/m² for this one", "La₂Si₂O₇ ends, before relaxing and in one cell of its face, in La, La at 0.4 Å, O₂ at 0.9 Å, O₃ at 1.4 Å (the cut goes through a plane of La₂O, and leaves it partly filled, with La)", "Pt₃Ge ends, before relaxing and in one cell of its face, in Pt₂, Pt at 1.1 Å, Ge₂ at 1.4 Å, Pt at 1.7 Å (the cut goes through a plane of Pt₄, and leaves it partly filled, with Pt₂)"], "other_endings": ["in the same DFT with Pt₃Ge ending in Ge, Pt at 0.3 Å, Pt₄ at 1.4 Å, Pt at 2.5 Å (the cut goes through a plane of Ge₂, and leaves it partly filled, with Ge), which ranks 0.25 J/m² behind: electron barrier 4.66 eV, hole barrier 2.29 eV, dipole +2.27 eV and work of separation 1.05 J/m², with a bare work function of 5.18 eV for Pt₃Ge and Ge–O nearest across (its joined cell's furthest atom, of Pt, moved 0.76 Å; less sure, for states deep in a bare slab's gap)", "in the same DFT with Pt₃Ge ending in Ge₂, Pt at 0.3 Å, Pt₄ at 1.4 Å, Pt at 2.5 Å, which ranks 0.33 J/m² behind: electron barrier 4.39 eV, hole barrier 2.56 eV, dipole +2.29 eV and work of separation 1.09 J/m², with a bare work function of 4.94 eV for Pt₃Ge and Ge–O nearest across (its joined cell's furthest atom, of La, moved 0.72 Å; less sure, for states deep in a bare slab's gap and a slab that may have changed form)"], "bonding": "shortest distance across 1.96 Å (Ge–O, the film's atom first); contacts within 1.17 times their covalent radii and 0.7 Å of both atoms' shortest: Ge–O 1.2 per nm² at 1.96 Å, Pt–O 3.5 per nm² at 2.14–2.34 Å, Pt–La 8.2 per nm² at 2.89–3.75 Å", "structure": {"cell_A": [[5.424, 0.0, 0.0], [-0.094, 15.782, 0.0], [0.0, 0.0, 50.4]], "symbols": "La La O O O O O La O Si O O Si O Si Si O O O La O O O O La O O O Si Si O Si O O Si O La O O O O O La La La La O O O O O La O Si O O Si O Si Si O O O La O O O O La O O O Si Si O Si O O Si O La O O O O O La La La La O O O O O La O Si O O Si O Si Si O O O La O O O O La O O O Si Si O Si O O Si O La O O O O O La La Pt Pt Pt Ge Ge Pt Pt Pt Pt Pt Pt Ge Ge Pt Pt Pt Pt Pt Pt Ge Ge Pt Pt Pt Pt Pt Pt Ge Ge Pt Pt Pt Pt Pt Pt Ge Ge Pt Pt Pt Pt Pt Pt Ge Ge Pt Pt Pt Pt Pt Pt Ge Ge Pt Pt Pt Pt Pt Pt Ge Ge Pt Pt Pt Pt Pt Pt Ge Ge Pt Pt Pt Pt Pt Pt Ge Ge Pt Pt Pt", "substrate_atoms": 132, "positions_from_the_learned_potential_A": [[4.16, 8.81, 7.35], [4.36, 2.79, 7.56], [2.6, 10.46, 7.57], [-0.06, 10.71, 7.93], [1.25, 2.45, 7.79], [4.0, 0.8, 8.17], [0.51, 7.66, 8.01], [3.93, 12.67, 8.56], [2.92, 4.25, 8.76], [1.4, 10.67, 8.66], [3.04, 7.55, 8.88], [0.16, 4.46, 8.83], [1.49, 3.54, 8.96], [5.3, 14.54, 9.24], [1.48, 7.85, 9.3], [4.06, 15.57, 9.42], [1.75, 12.05, 9.4], [2.79, 14.56, 9.55], [1.4, 9.43, 9.73], [4.2, 5.78, 10.2], [1.45, 2.93, 10.5], [1.0, 6.94, 10.54], [4.53, 12.32, 10.65], [4.27, 0.71, 10.77], [1.28, 13.65, 11.14], [3.96, 10.02, 11.72], [2.75, 4.85, 11.89], [3.74, 7.36, 11.98], [1.52, 3.78, 11.89], [4.14, 11.61, 12.04], [0.16, 4.64, 12.17], [4.21, 0.27, 12.32], [-0.08, 15.01, 12.67], [2.79, 12.22, 12.7], [3.97, 8.76, 12.71], [2.75, 15.26, 12.74], [1.4, 6.82, 12.87], [-0.04, 11.92, 13.03], [1.87, 2.88, 13.18], [4.5, 1.54, 13.27], [5.34, 8.67, 13.61], [2.75, 8.84, 13.82], [4.08, 3.81, 14.01], [1.36, 0.88, 14.17], [4.07, 13.66, 14.44], [1.35, 10.73, 14.6], [2.68, 5.7, 14.79], [0.09, 5.87, 15.0], [0.93, 13.0, 15.33], [3.55, 11.66, 15.43], [0.04, 2.62, 15.57], [4.02, 7.72, 15.74], [2.58, 15.06, 15.86], [1.45, 5.78, 15.89], [2.63, 2.32, 15.91], [-0.01, 15.32, 15.94], [1.21, 14.27, 16.29], [5.3, 9.88, 16.4], [1.28, 2.92, 16.59], [3.94, 10.74, 16.69], [1.74, 7.15, 16.69], [2.71, 9.69, 16.8], [1.45, 4.51, 16.9], [4.11, 0.99, 17.38], [1.22, 13.83, 17.85], [0.89, 2.11, 17.92], [4.54, 7.59, 17.97], [4.11, 11.64, 18.04], [1.32, 8.71, 18.51], [3.98, 5.18, 18.99], [2.71, 0.0, 19.09], [3.69, 2.54, 19.19], [1.39, 14.73, 19.2], [4.15, 6.77, 19.3], [0.03, 15.59, 19.49], [4.12, 11.21, 19.6], [5.34, 10.16, 19.95], [2.79, 7.38, 19.98], [3.97, 3.91, 19.99], [2.75, 10.42, 20.02], [1.4, 1.97, 20.15], [5.38, 7.08, 20.31], [1.78, 13.81, 20.46], [4.4, 12.47, 20.55], [5.34, 3.82, 20.89], [2.75, 3.99, 21.1], [3.98, 14.75, 21.29], [1.26, 11.81, 21.45], [4.07, 8.82, 21.72], [1.35, 5.88, 21.88], [2.68, 0.85, 22.07], [0.09, 1.02, 22.28], [0.93, 8.15, 22.61], [3.55, 6.81, 22.71], [-0.05, 13.55, 22.85], [4.02, 2.88, 23.02], [2.58, 10.21, 23.14], [1.45, 0.91, 23.17], [2.52, 13.24, 23.15], [-0.0, 10.47, 23.12], [1.2, 9.43, 23.56], [5.32, 5.12, 23.74], [1.19, 13.81, 23.9], [3.93, 5.96, 24.01], [1.71, 2.28, 23.97], [2.74, 4.85, 24.01], [1.35, 15.42, 24.19], [4.04, 11.87, 24.58], [1.03, 9.04, 25.12], [0.8, 12.96, 25.2], [4.44, 2.79, 25.23], [3.96, 6.87, 25.37], [1.33, 3.96, 25.71], [4.43, 0.45, 26.5], [2.64, 10.82, 26.2], [3.49, 13.65, 25.99], [1.45, 9.77, 26.53], [4.19, 2.08, 26.64], [0.19, 10.69, 27.09], [4.06, 6.26, 26.9], [0.04, 5.47, 26.94], [2.73, 2.37, 27.24], [4.04, 14.69, 27.06], [2.73, 5.39, 27.14], [1.67, 12.66, 27.45], [0.04, 2.6, 27.51], [1.86, 8.66, 27.62], [4.24, 7.24, 28.23], [0.01, 14.3, 27.74], [2.86, 14.78, 28.16], [1.32, 6.58, 28.6], [1.27, 0.54, 27.99], [0.2, 2.65, 43.05], [2.93, 2.16, 42.97], [1.89, 4.56, 42.11], [4.25, 4.5, 42.34], [4.15, 0.38, 41.93], [1.13, 0.43, 41.93], [2.72, 14.53, 40.65], [2.61, 2.54, 40.36], [-0.0, 6.06, 40.82], [5.34, 3.17, 40.41], [4.53, 0.69, 39.4], [1.52, 0.57, 39.41], [1.1, 4.74, 38.97], [3.52, 4.67, 38.9], [5.35, 2.79, 37.7], [5.28, 14.4, 37.7], [2.64, 2.21, 37.7], [2.57, 14.98, 37.7], [1.75, 4.65, 36.49], [4.17, 4.64, 36.41], [3.88, 0.72, 36.14], [0.87, 0.71, 36.06], [2.64, 14.63, 34.89], [2.67, 2.53, 34.9], [5.29, 6.25, 34.92], [5.37, 3.07, 34.92], [4.59, 0.61, 33.53], [1.57, 0.59, 33.56], [1.21, 4.72, 33.54], [3.6, 4.67, 33.33], [0.01, 2.98, 32.2], [5.22, 14.19, 31.77], [2.75, 2.25, 32.18], [2.56, 14.78, 31.9], [1.86, 4.71, 30.97], [4.22, 4.83, 30.74], [3.87, 0.61, 30.56], [0.82, 0.76, 30.8], [2.81, 2.54, 29.56], [0.06, 3.21, 29.56], [0.15, 10.54, 43.05], [2.88, 10.05, 42.97], [1.85, 12.45, 42.11], [4.2, 12.39, 42.34], [4.1, 8.27, 41.93], [1.08, 8.32, 41.93], [2.76, 6.63, 40.65], [2.56, 10.43, 40.36], [-0.05, 13.96, 40.82], [5.29, 11.06, 40.41], [4.48, 8.58, 39.4], [1.47, 8.46, 39.41], [1.05, 12.63, 38.97], [3.48, 12.56, 38.9], [5.3, 10.68, 37.7], [5.33, 6.51, 37.7], [2.59, 10.1, 37.7], [2.62, 7.09, 37.7], [1.71, 12.55, 36.49], [4.13, 12.53, 36.41], [3.83, 8.61, 36.14], [0.83, 8.6, 36.06], [2.6, 6.79, 34.81], [2.63, 10.43, 34.89], [-0.08, 14.04, 34.83], [5.35, 11.03, 34.83], [4.48, 8.66, 33.56], [1.49, 8.53, 33.48], [1.07, 12.58, 33.22], [3.46, 12.55, 33.32], [5.21, 10.88, 31.97], [0.01, 6.42, 32.1], [2.59, 10.19, 32.1], [2.88, 7.17, 31.69], [1.73, 12.43, 30.63], [4.1, 12.53, 30.36], [4.04, 8.34, 29.8], [0.73, 8.59, 30.83], [2.43, 10.03, 29.38], [5.2, 10.73, 29.25]], "relaxed_positions_A": [[4.16, 8.81, 7.35], [4.36, 2.79, 7.56], [2.6, 10.46, 7.57], [-0.06, 10.71, 7.93], [1.25, 2.45, 7.79], [4.0, 0.8, 8.17], [0.51, 7.66, 8.01], [3.93, 12.67, 8.56], [2.92, 4.25, 8.76], [1.4, 10.67, 8.66], [3.04, 7.55, 8.88], [0.16, 4.46, 8.83], [1.49, 3.54, 8.96], [5.3, 14.54, 9.24], [1.48, 7.85, 9.3], [4.06, 15.57, 9.42], [1.75, 12.05, 9.4], [2.79, 14.56, 9.55], [1.4, 9.43, 9.73], [4.2, 5.78, 10.2], [1.45, 2.93, 10.5], [1.0, 6.94, 10.54], [4.53, 12.32, 10.65], [4.27, 0.71, 10.77], [1.28, 13.65, 11.14], [3.96, 10.02, 11.72], [2.75, 4.85, 11.89], [3.74, 7.36, 11.98], [1.52, 3.78, 11.89], [4.14, 11.61, 12.04], [0.16, 4.64, 12.17], [4.21, 0.27, 12.32], [-0.08, 15.01, 12.67], [2.79, 12.22, 12.7], [3.97, 8.76, 12.71], [2.75, 15.26, 12.74], [1.4, 6.82, 12.87], [-0.04, 11.92, 13.03], [1.87, 2.88, 13.18], [4.5, 1.54, 13.27], [5.34, 8.67, 13.61], [2.75, 8.84, 13.82], [4.08, 3.81, 14.01], [1.36, 0.88, 14.17], [4.07, 13.66, 14.44], [1.35, 10.73, 14.6], [2.68, 5.7, 14.79], [0.09, 5.87, 15.0], [0.93, 13.0, 15.33], [3.55, 11.66, 15.43], [0.04, 2.62, 15.57], [4.02, 7.72, 15.74], [2.58, 15.06, 15.86], [1.45, 5.78, 15.89], [2.63, 2.32, 15.91], [-0.01, 15.32, 15.94], [1.21, 14.27, 16.29], [5.3, 9.88, 16.4], [1.28, 2.92, 16.59], [3.94, 10.74, 16.69], [1.74, 7.15, 16.69], [2.71, 9.69, 16.8], [1.45, 4.51, 16.9], [4.11, 0.99, 17.38], [1.22, 13.83, 17.85], [0.89, 2.11, 17.92], [4.54, 7.59, 17.97], [4.11, 11.64, 18.04], [1.32, 8.71, 18.51], [3.98, 5.18, 18.99], [2.71, 0.0, 19.09], [3.69, 2.54, 19.19], [1.39, 14.73, 19.2], [4.15, 6.77, 19.3], [0.03, 15.59, 19.49], [4.12, 11.21, 19.6], [5.34, 10.16, 19.95], [2.79, 7.38, 19.98], [3.97, 3.91, 19.99], [2.75, 10.42, 20.02], [1.4, 1.97, 20.15], [5.38, 7.08, 20.31], [1.78, 13.81, 20.46], [4.4, 12.47, 20.55], [5.34, 3.82, 20.89], [2.75, 3.99, 21.1], [3.98, 14.75, 21.29], [1.26, 11.81, 21.45], [4.07, 8.82, 21.72], [1.35, 5.88, 21.88], [2.68, 0.85, 22.07], [0.09, 1.02, 22.28], [0.93, 8.15, 22.61], [3.55, 6.81, 22.71], [-0.05, 13.55, 22.85], [4.02, 2.88, 23.02], [2.58, 10.21, 23.14], [1.45, 0.91, 23.17], [2.52, 13.24, 23.14], [-0.0, 10.47, 23.13], [1.2, 9.43, 23.56], [5.32, 5.11, 23.76], [1.19, 13.81, 23.89], [3.93, 5.96, 24.02], [1.7, 2.28, 23.98], [2.73, 4.86, 24.02], [1.35, 15.42, 24.19], [4.02, 11.87, 24.55], [1.05, 9.05, 25.13], [0.8, 12.95, 25.2], [4.41, 2.82, 25.25], [3.97, 6.87, 25.38], [1.33, 3.95, 25.7], [4.44, 0.45, 26.48], [2.66, 10.83, 26.21], [3.48, 13.65, 25.97], [1.47, 9.77, 26.53], [4.17, 2.08, 26.64], [0.22, 10.69, 27.12], [4.07, 6.25, 26.91], [0.05, 5.47, 26.97], [2.71, 2.33, 27.27], [4.02, 14.7, 27.04], [2.75, 5.37, 27.15], [1.66, 12.67, 27.41], [0.0, 2.59, 27.54], [1.9, 8.68, 27.64], [4.23, 7.25, 28.24], [-0.01, 14.3, 27.74], [2.84, 14.8, 28.14], [1.34, 6.62, 28.57], [1.23, 0.53, 28.04], [0.23, 2.7, 43.09], [2.96, 2.21, 43.01], [1.93, 4.61, 42.15], [4.28, 4.55, 42.38], [4.18, 0.43, 41.97], [1.16, 0.48, 41.97], [2.75, 14.58, 40.69], [2.64, 2.59, 40.4], [0.03, 6.12, 40.86], [5.37, 3.22, 40.45], [4.56, 0.75, 39.44], [1.55, 0.62, 39.45], [1.13, 4.79, 39.01], [3.56, 4.72, 38.93], [5.38, 2.84, 37.74], [5.31, 14.46, 37.74], [2.67, 2.27, 37.74], [2.6, 15.04, 37.73], [1.78, 4.71, 36.53], [4.21, 4.7, 36.45], [3.91, 0.77, 36.18], [0.9, 0.76, 36.09], [2.66, 14.69, 34.92], [2.71, 2.59, 34.95], [5.34, 6.3, 34.95], [5.41, 3.11, 34.96], [4.55, 0.64, 33.55], [1.56, 0.61, 33.59], [1.23, 4.77, 33.52], [3.64, 4.75, 33.4], [-0.0, 2.98, 32.25], [5.23, 14.21, 31.84], [2.72, 2.34, 32.25], [2.56, 14.75, 31.93], [1.81, 4.71, 30.94], [4.19, 4.78, 30.81], [3.87, 0.66, 30.7], [0.85, 0.77, 30.89], [2.77, 2.54, 29.6], [0.02, 3.14, 29.6], [0.18, 10.59, 43.09], [2.92, 10.1, 43.01], [1.88, 12.5, 42.15], [4.24, 12.44, 42.38], [4.14, 8.32, 41.97], [1.11, 8.37, 41.97], [2.8, 6.69, 40.69], [2.6, 10.48, 40.4], [-0.02, 14.01, 40.86], [5.32, 11.11, 40.45], [4.51, 8.64, 39.44], [1.51, 8.51, 39.45], [1.08, 12.68, 39.01], [3.51, 12.61, 38.93], [5.34, 10.74, 37.74], [5.36, 6.57, 37.74], [2.62, 10.16, 37.74], [2.65, 7.14, 37.73], [1.74, 12.6, 36.53], [4.16, 12.59, 36.45], [3.86, 8.66, 36.18], [0.86, 8.65, 36.09], [2.63, 6.86, 34.84], [2.65, 10.47, 34.93], [-0.05, 14.11, 34.87], [5.36, 11.04, 34.88], [4.45, 8.65, 33.56], [1.47, 8.57, 33.49], [1.12, 12.58, 33.29], [3.52, 12.59, 33.37], [5.24, 10.87, 32.04], [0.01, 6.48, 32.08], [2.59, 10.25, 32.15], [2.85, 7.11, 31.74], [1.72, 12.47, 30.65], [4.11, 12.5, 30.45], [4.06, 8.32, 29.87], [0.8, 8.64, 30.8], [2.51, 10.11, 29.42], [5.27, 10.74, 29.31]], "largest_force_eV_per_A": 0.076}, "notes_on_the_results": {"warnings": ["Alone, the slab of La₂Si₂O₇ has states deep in its gap, as a face that isn't fully reconstructed does. Its bare levels, the dipole and the work may therefore be far from a real surface's, and so may the line-up where the crystals hardly bond.", "The joined cell has rearranged, moving an atom of La in La₂Si₂O₇ by 1.2 Å, and another search could end elsewhere.", "In the joined cell, through much of the slab of Pt₃Ge, some distances between neighbours have changed by about 0.4 Å beyond any strain, so it may no longer have the structure that is named."]}, "run_times": ["structure search with the learned potential PET-MAD and D3 (212 atoms): 744 s on 16 vCPUs (AMD EPYC).", "r²SCAN+rVV10 potentials and edges of a bulk crystal in our DFT code (44 atoms): 11 s on 16 vCPUs (AMD EPYC).", "HSE06 band edges of a bulk crystal in our DFT code (44 atoms): 19 s on 60 vCPUs (AMD EPYC).", "r²SCAN+rVV10 relaxation of a slab in our DFT code, 7 runs (80 to 212 atoms): 193 to 2,693 s each on 16 vCPUs (Intel Xeon).", "r²SCAN+rVV10 single point of a slab in our DFT code, 3 runs (212 atoms): 259 to 335 s each on 60 vCPUs (Intel Xeon).", "r²SCAN+rVV10 single point of a slab in our DFT code, 4 runs (80 to 132 atoms): 99 to 195 s each on 16 vCPUs (Intel Xeon)."]}